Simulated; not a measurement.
{"series": "Single impacts of Ar at 25 eV on bare faces of the class: oxide, along the normal, aimed at a point 0.1 Å from the highest atom of the first element in the host's formula", "what_changes": "the material or face, and with it the cell", "about": "These values are gathered from the members' own records, and the series may have further members that aren't given here. A pair of members is compared in the methods that have both. The methods disagree on it if two put it in opposite orders, each by more than any stated margin, and it's otherwise too close to tell if one is within that margin. Signs are counted likewise. A percentage is null where the mean size is within the margin. Agreement between methods doesn't show that they're right.", "quantities": [{"quantity": "the share of its energy that the projectile takes away, in %", "methods_and_checks": ["Each value is from one trajectory of a neutral atom into a slab at rest, by Born–Oppenheimer dynamics in VASP in the functional that is named. It hasn't been checked against measurements. The periodic cells are small, which can change what leaves and the damage. Such cells were tested against much larger ones with Ar, on a learned potential. Where either cell lost an atom off its top, both lost as many in about 70%. The counts of broken bonds differed by 28% of their mean. Bonds are judged by distance."], "members": [{"member": "a rearranged form of bare monoclinic HfO₂(001)", "note": "In r²SCAN: The Ar is reflected, and keeps 12.15 eV (48.6% of its energy). Nothing else leaves within 297 fs. No bond is left broken or new.", "r²SCAN": 48.6}, {"member": "bare MgO(100)", "note": "In r²SCAN: The Ar is reflected, and keeps 3.67 eV (14.7% of its energy). Nothing else leaves within 217 fs. No bond is left broken or new. Its own record lists a doubt.", "r²SCAN": 14.7}, {"member": "bare amorphous Al₂O₃", "note": "In r²SCAN: The Ar is reflected, and keeps 1.33 eV (5.3% of its energy). Nothing else leaves within 195 fs. Once relaxed, atoms of the slab that have moved by over 1 Å: none. The furthest move is 0.92 Å. Bonds between its remaining atoms that are broken: 1 Al–O. New ones: 3 Al–O (1.84 to 1.96 Å).", "r²SCAN": 5.3}, {"member": "bare amorphous InGaZnO₄", "note": "In r²SCAN: The Ar is reflected, and keeps 8.32 eV (33.3% of its energy). Nothing else leaves within 541 fs. Once relaxed, atoms of the slab that have moved by over 1 Å: 1 Ga and 2 O (the deepest began 2.6 Å beneath the host's top). The furthest move is 2.79 Å. Bonds between its remaining atoms that are broken: 2 In–O. New ones: 1 Zn–O, 1 In–O and 1 Ga–O (1.97 to 2.15 Å).", "r²SCAN": 33.3}, {"member": "bare anatase TiO₂(101)", "note": "In r²SCAN: The Ar is reflected, and keeps 2.80 eV (11.2% of its energy). Nothing else leaves within 182 fs. Once relaxed, atoms of the slab that have moved by over 1 Å: 1 Ti (it began 0.9 Å beneath the host's top). The furthest move is 2.22 Å. Bonds between its remaining atoms that are broken: 3 Ti–O. New ones: 3 Ti–O (1.90 to 2.06 Å).", "r²SCAN": 11.2}, {"member": "bare monoclinic HfO₂(-111)", "note": "In r²SCAN: The Ar is reflected, and keeps 11.40 eV (45.6% of its energy). Nothing else leaves within 543 fs. No bond is left broken or new. Its own record lists a doubt.", "r²SCAN": 45.6, "PBEsol": 45.1, "RPBE": 46.4}, {"member": "bare monoclinic ZrO₂(-111)", "note": "In r²SCAN: The Ar is reflected, and keeps 5.74 eV (23.0% of its energy). Nothing else leaves within 274 fs. Once relaxed, the slab's remaining atoms are within 0.3 Å of their places, and no bond between them is broken or new.", "r²SCAN": 23.0}, {"member": "bare α-Al₂O₃(0001)", "note": "In r²SCAN: The Ar is reflected, and keeps 1.78 eV (7.1% of its energy). Nothing else leaves within 232 fs. No bond is left broken or new.", "r²SCAN": 7.1}]}, {"quantity": "the projectile's greatest depth beneath the host's highest atom, in Å", "methods_and_checks": ["Each value is from one trajectory of a neutral atom into a slab at rest, by Born–Oppenheimer dynamics in VASP in the functional that is named. It hasn't been checked against measurements."], "members": [{"member": "a rearranged form of bare monoclinic HfO₂(001)", "r²SCAN": -0.58}, {"member": "bare MgO(100)", "note": "Its own record lists a doubt.", "r²SCAN": -0.96}, {"member": "bare amorphous Al₂O₃", "r²SCAN": -0.66}, {"member": "bare amorphous InGaZnO₄", "r²SCAN": -0.29}, {"member": "bare anatase TiO₂(101)", "r²SCAN": -0.47}, {"member": "bare monoclinic HfO₂(-111)", "note": "Its own record lists a doubt.", "r²SCAN": -0.6, "PBEsol": -0.6, "RPBE": -0.59}, {"member": "bare monoclinic ZrO₂(-111)", "r²SCAN": -0.58}, {"member": "bare α-Al₂O₃(0001)", "r²SCAN": -1.13}]}, {"quantity": "the greatest kinetic energy of any of the slab's atoms, in eV", "methods_and_checks": ["Each value is from one trajectory of a neutral atom into a slab at rest, by Born–Oppenheimer dynamics in VASP in the functional that is named. It hasn't been checked against measurements."], "members": [{"member": "a rearranged form of bare monoclinic HfO₂(001)", "r²SCAN": 10.28}, {"member": "bare MgO(100)", "note": "Its own record lists a doubt.", "r²SCAN": 13.0}, {"member": "bare amorphous Al₂O₃", "r²SCAN": 15.64}, {"member": "bare amorphous InGaZnO₄", "r²SCAN": 12.04}, {"member": "bare anatase TiO₂(101)", "r²SCAN": 13.13}, {"member": "bare monoclinic HfO₂(-111)", "note": "Its own record lists a doubt.", "r²SCAN": 11.03, "PBEsol": 11.22, "RPBE": 10.78}, {"member": "bare monoclinic ZrO₂(-111)", "r²SCAN": 14.68}, {"member": "bare α-Al₂O₃(0001)", "r²SCAN": 17.88}]}, {"quantity": "the potential energy at the step with the greatest force on the projectile, in eV", "methods_and_checks": ["Single points in VASP on structures from one r²SCAN trajectory for each member, counted from the slab at rest and the projectile far away. All the methods share those structures, and what an impact leaves is partly chance, so their agreement doesn't make a jump between members a trend. No such energy has been checked against a measurement."], "members": [{"member": "a rearranged form of bare monoclinic HfO₂(001)", "r²SCAN": 20.3, "r²SCAN+rVV10": 20.13, "PBEsol": 19.57, "RPBE": 21.06}, {"member": "bare MgO(100)", "note": "Its own record lists a doubt.", "r²SCAN": 11.26, "r²SCAN+rVV10": 11.1, "PBEsol": 10.79, "RPBE": 11.89, "HSE06": 11.21}, {"member": "bare amorphous Al₂O₃", "r²SCAN": 13.21, "r²SCAN+rVV10": 13.08, "PBEsol": 12.79, "RPBE": 13.91}, {"member": "bare amorphous InGaZnO₄", "r²SCAN": 18.04, "r²SCAN+rVV10": 17.9, "PBEsol": 17.31, "RPBE": 18.79}, {"member": "bare anatase TiO₂(101)", "r²SCAN": 15.55, "r²SCAN+rVV10": 15.38, "PBEsol": 14.77, "RPBE": 16.26}, {"member": "bare monoclinic HfO₂(-111)", "note": "Its own record lists a doubt.", "r²SCAN": 20.63, "r²SCAN+rVV10": 20.46, "PBEsol": 19.88, "RPBE": 21.46}, {"member": "bare monoclinic ZrO₂(-111)", "r²SCAN": 18.16, "r²SCAN+rVV10": 18.0, "PBEsol": 17.28, "RPBE": 18.7}, {"member": "bare α-Al₂O₃(0001)", "r²SCAN": 12.54, "r²SCAN+rVV10": 12.38, "PBEsol": 12.18, "RPBE": 13.27}], "agreement": {"margin": 0.2, "all methods": {"on_each_member's_sign": {"agree": 8, "disagree": 0}, "on_each_pair's_order": {"agree": 27, "disagree": 0, "too_close_to_tell": 1}}, "r²SCAN+rVV10 against r²SCAN": {"on_each_member's_sign": {"agree": 8, "disagree": 0}, "on_each_pair's_order": {"agree": 27, "disagree": 0, "too_close_to_tell": 1}, "mean_difference": -0.157, "mean_absolute_difference_as_percent_of_the_mean_size": 1.0, "mean_absolute_difference_in_changes_between_members_as_percent_of_their_mean_size": 0.4}, "PBEsol against r²SCAN": {"on_each_member's_sign": {"agree": 8, "disagree": 0}, "on_each_pair's_order": {"agree": 27, "disagree": 0, "too_close_to_tell": 1}, "mean_difference": -0.64, "mean_absolute_difference_as_percent_of_the_mean_size": 3.9, "mean_absolute_difference_in_changes_between_members_as_percent_of_their_mean_size": 5.2}, "RPBE against r²SCAN": {"on_each_member's_sign": {"agree": 8, "disagree": 0}, "on_each_pair's_order": {"agree": 27, "disagree": 0, "too_close_to_tell": 1}, "mean_difference": 0.706, "mean_absolute_difference_as_percent_of_the_mean_size": 4.4, "mean_absolute_difference_in_changes_between_members_as_percent_of_their_mean_size": 2.3}}}, {"quantity": "the lasting energy of the relaxed slab and of all that left it, in eV", "methods_and_checks": ["Single points in VASP on structures from one r²SCAN trajectory for each member, counted from the slab at rest and the projectile far away. All the methods share those structures, and what an impact leaves is partly chance, so their agreement doesn't make a jump between members a trend. No such energy has been checked against a measurement. The periodic cells are small, which can change what leaves and the damage. Such cells were tested against much larger ones with Ar, on a learned potential. Where either cell lost an atom off its top, both lost as many in about 70%. The counts of broken bonds differed by 28% of their mean. Bonds are judged by distance."], "members": [{"member": "a rearranged form of bare monoclinic HfO₂(001)", "note": "No bond is left broken or new."}, {"member": "bare MgO(100)", "note": "No bond is left broken or new. Its own record lists a doubt."}, {"member": "bare amorphous Al₂O₃", "r²SCAN": 0.46, "r²SCAN+rVV10": 0.43, "PBEsol": 0.36, "RPBE": 0.53}, {"member": "bare amorphous InGaZnO₄", "r²SCAN": 0.91, "r²SCAN+rVV10": 0.7, "PBEsol": 0.85, "RPBE": 2.06}, {"member": "bare anatase TiO₂(101)", "r²SCAN": 2.63, "r²SCAN+rVV10": 2.65, "PBEsol": 2.42, "RPBE": 2.1}, {"member": "bare monoclinic HfO₂(-111)", "note": "No bond is left broken or new. Its own record lists a doubt."}, {"member": "bare monoclinic ZrO₂(-111)", "r²SCAN": 0.02, "r²SCAN+rVV10": 0.06, "PBEsol": 0.04, "RPBE": -0.14}, {"member": "bare α-Al₂O₃(0001)", "note": "No bond is left broken or new."}], "agreement": {"margin": 0.3, "all methods": {"on_each_member's_sign": {"agree": 3, "disagree": 0, "too_close_to_tell": 1}, "on_each_pair's_order": {"agree": 4, "disagree": 0, "too_close_to_tell": 2}}, "r²SCAN+rVV10 against r²SCAN": {"on_each_member's_sign": {"agree": 3, "disagree": 0, "too_close_to_tell": 1}, "on_each_pair's_order": {"agree": 5, "disagree": 0, "too_close_to_tell": 1}, "mean_difference": -0.045, "mean_absolute_difference_as_percent_of_the_mean_size": 7.5, "mean_absolute_difference_in_changes_between_members_as_percent_of_their_mean_size": 9.7}, "PBEsol against r²SCAN": {"on_each_member's_sign": {"agree": 3, "disagree": 0, "too_close_to_tell": 1}, "on_each_pair's_order": {"agree": 6, "disagree": 0}, "mean_difference": -0.0875, "mean_absolute_difference_as_percent_of_the_mean_size": 9.7, "mean_absolute_difference_in_changes_between_members_as_percent_of_their_mean_size": 8.8}, "RPBE against r²SCAN": {"on_each_member's_sign": {"agree": 3, "disagree": 0, "too_close_to_tell": 1}, "on_each_pair's_order": {"agree": 5, "disagree": 0, "too_close_to_tell": 1}, "mean_difference": 0.133, "mean_absolute_difference_as_percent_of_the_mean_size": 47.5, "mean_absolute_difference_in_changes_between_members_as_percent_of_their_mean_size": 63.6}}}]}